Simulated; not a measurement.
{"formula": "Cs2VAt5", "space_group": "Fmm2", "property": "orbital make-up of the electronic states", "method": {"name": "r²SCAN+rVV10, with Löwdin's projections of the states", "program": "our DFT code", "known_error": "In our tests on 61 crystals, our DFT code and VASP agreed within 0.05 eV on a centre and 1 point on a share nine times in ten, but another choice of orbitals often changes a share by 10 to 60% of itself, and typically moves a centre by 0.1 eV, or by 0.3 for an early metal's d and 0.7 for a metal's p."}, "notes": ["Our DFT code projects the states on free atoms' orbitals, made orthogonal by Löwdin's method, and our own script averages over energy, so counts and shares are approximate.", "A shell's centre is the mean energy of the middle 80% of its filled states, over all its element's atoms, and its marks are the means around their 10% and 90% points. Its count includes its share of the bonds, so a formally empty shell has one too.", "Energies are from the valence-band top, and states are counted down to −17 eV. A shell may have gaps between its marks, so its centre is a mean and needn't be a level. Weight in a distant band can pull a mark far out, and the centre too.", "The shares of the highest filled and the lowest empty state are means over any states that are degenerate with them. Those within 0.3 eV can differ, since a flatter band nearby can outweigh that state.", "The rest of the states lies in shells that aren't named, such as most elements' outer s, or in no orbital, as between the atoms. Most metals' empty p shells aren't projected on, so their neighbours' counts and shares take in part of that weight.", "The empty d shell of Cs isn't projected on, so the other atoms' shares take in part of that weight.", "These states are calculated without spin–orbit coupling, which would split At 6p and Cs 5p.", "The remaining notes are on the crystal's structure and ground state.", "Nearly all the compounds of At from which the hull is built are copies of like elements' compounds, so a missing competing phase is likelier than usual.", "Spin–orbit coupling, left out unless a result names it, is strong in At. In our r²SCAN tests it raised four astatides' formation energies by 0.2 eV per At atom, lowered KAtF₄'s by as much, and narrowed the astatides' gaps by up to 0.9 eV.", "Without a U, the gap in r²SCAN+rVV10 of a compound with moments on an open d shell can be several times too narrow.", "With spin–orbit coupling a gap in r²SCAN+rVV10 is usually too narrow, so it needn't be nearer the real one than the gap without.", "r²SCAN+rVV10 can choose the wrong magnetic order, or give one to a crystal that really has none."], "caution": "The crystal's structure or ground state is in some doubt; see the notes after the results.", "structure": {"cell": {"a": 12.022, "b": 12.342, "c": 10.825}, "sites": [["Cs", "8b", 0.25, 0.25, 0], ["V", "4a", 0, 0, 0.2053], ["At", "4a", 0, 0, 0.9593], ["At", "8c", 0, 0.2325, 0.2392], ["At", "8d", 0.226, 0, 0.2656]], "relaxed_in": "r²SCAN+rVV10", "starting_structure": "a guess, made by putting other elements into another crystal's structure, with its cell estimated from like compounds, by learned potentials and a fit to DFT's volumes"}, "values": {"filled_shells": {"Cs 5p": {"electrons_per_atom": 6.0, "centre_eV": -8.22, "lower_mark_eV": -8.3, "upper_mark_eV": -8.2}, "V 3d": {"electrons_per_atom": 3.6, "centre_eV": -1.37, "lower_mark_eV": -2.8, "upper_mark_eV": -0.2}, "At 6p": {"electrons_per_atom": 5.4, "centre_eV": -1.8, "lower_mark_eV": -3.2, "upper_mark_eV": -0.6}}, "shares_within_0.3_eV_of_the_valence_band_top_percent": {"At 6p": 50, "V 3d": 49, "the rest": 2}, "shares_within_0.3_eV_of_the_conduction_band_bottom_percent": {"V 3d": 72, "At 6p": 26, "the rest": 2}, "shares_of_the_highest_filled_state_percent": {"At 6p": 72, "V 3d": 27, "the rest": 2}, "shares_of_the_lowest_empty_state_percent": {"V 3d": 74, "At 6p": 23, "the rest": 3}}, "ground_state": {"method": "r²SCAN+rVV10", "program": "our DFT code", "energy_above_hull_meV_per_atom": 61, "magnetic_order": "antiferromagnetic"}, "notes_on_the_results": {"notes": ["The highest energy at which Cs 5p holds most of the states is −8.16 eV, and the next band begins 4.05 eV above that.", "The remaining notes are on the crystal's structure and ground state.", "The ground state's band edges weren't searched for again with spin–orbit coupling, so its gap with that may be too wide."]}, "run_times": {"this_property": ["Our DFT code, r²SCAN+rVV10 single point with density of states (16 atoms, 48 k-points, 245-point k-mesh for the density of states, spin-polarised): 3.0 min on 16 vCPUs (Intel Xeon)."]}}